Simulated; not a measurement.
{"material": "R-3c NaNO₃(10-11) on Pcca BiGaO₃(001)", "family": "junctions of semiconductors and insulators", "design": {"substrate": "BiGaO3", "film": "NaNO3", "fit": 1}, "method": "One abrupt interface between two stoichiometric slabs in vacuum, at 0 K, with the film strained to the substrate. Indices are on the axes of each space group's standard setting. Each crystal was relaxed beforehand in r²SCAN+rVV10 in VASP. The learned potential PET-MAD ranked its faces and endings, and with D3 chose the arrangement, and but for magnetic metals and some other magnets set the film's thinning and inner displacements and each slab's far face, which DFT holds as they are. r²SCAN+rVV10 in our DFT code (PAW, 480 eV, dipole correction) relaxed up to 6 Å on each side of the interface, and the same atoms of each slab alone, for up to three pairs of endings. The values are those of the pair with the highest work of separation less the cost of its two cuts, which is the potential's less what the bare slabs gain in DFT. Band edges are those of the unstrained bulk crystals in HSE06, plus any spin–orbit shift from r²SCAN in VASP, lined up by the atoms' potentials in each slab's middle, and followed to the interface along any field there.", "check_against_measurements": {"summary": "The valence offsets were compared with published measurements on 103 pairs, whatever face was measured, and the conduction offsets on 40, many of them derived from measured gaps. They were 0.91 and 0.93 eV off (root mean square). Half of the valence offsets were within 0.38 eV, but 19 missed by over 1 eV, and the worst by 3.9 eV. Sorted afterwards, those with a face that is said to be made neutral by a partly filled plane, or with a warning of a field, did no better than predicting no change, and those with a gap of over 6 eV were about 1.2 eV off. The work and the dipole are unchecked. About a fifth of the library was added after this comparison: most of its magnets, ordered alloys and semimetals, every crystal of over 24 atoms, and those with Pr, Nd or a noble gas.", "properties": {"valence offset": {"bar": "missed, with a mean error in a change of 0.92 eV, against a bar of 0.35 and 1.76 for predicting no change", "least_change_taken_as_resolved": "0.95 eV"}, "conduction offset": {"bar": "missed, with a mean error in a change of 0.70 eV, against a bar of 0.35 and 1.42 for predicting no change", "least_change_taken_as_resolved": "0.95 eV"}}}, "known_limit": "Our DFT code often warns that a k-mesh, which is shifted off Γ, lacks the crystal's symmetry. For 107 bulk crystals with that warning, the HSE06 gaps were within 0.1 eV of VASP's. Its effect on the slabs is untested.", "warnings": ["Nothing tests how far the two crystals would react in time, or whether this interface could be grown. Other faces, endings or oxygen contents can give very different values."], "caution": "Some of these results are doubtful; see the notes after them.", "substrate": {"formula": "BiGaO3", "space_group": "Pcca", "lattice_lengths_A": [5.413, 5.143, 9.878], "face": "(001)", "cells_in_the_ending": 1, "outer_planes_before_relaxing": "O, BiGa at 1.2 Å, O₂ at 2.0 Å, O₂ at 3.0 Å (the cut goes through a plane of O₂, and leaves it partly filled, with O)", "on_the_relaxed_bare_face": "each element's outermost atom lies at a depth of 0.0 Å for O, 1.0 Å for Bi and 1.3 Å for Ga", "hse06_gap_eV": 2.94, "r2scan_rvv10_gap_without_spin_orbit_coupling_eV": 2.34, "spin_orbit_coupling_included": true, "bare_ionisation_energy_eV": 7.15, "bare_electron_affinity_eV": 4.21}, "film": {"formula": "NaNO3", "space_group": "R-3c", "lattice_lengths_A": [5.034, 5.034, 15.959], "face": "(10-11)", "cells_in_the_ending": 2, "outer_planes_before_relaxing": "NaO₂, N₂O₂ at 1.1 Å, Na₂O₄ at 2.1 Å", "on_the_relaxed_bare_face": "each element's outermost atom lies at a depth of 0.0 Å for O, 0.0 Å for Na and 0.9 Å for N", "note": "The lattice lengths are the unstrained crystal's, and the bare levels the strained film's.", "hse06_gap_eV": 5.13, "r2scan_rvv10_gap_without_spin_orbit_coupling_eV": 3.61, "spin_orbit_coupling_included": false, "bare_ionisation_energy_eV": 7.61, "bare_electron_affinity_eV": 2.48}, "fit": "2 cells of NaNO₃(10-11) on 2 of BiGaO₃(001), with [1-210] along [010], in 55.7 Å² and 170 atoms; the film is strained by +2.2% and −1.8% in the plane and +0.6% along its normal", "values": {"valence_offset_eV": -1.68, "conduction_offset_eV": 0.51, "work_of_separation_J_per_m2": 0.54, "shortest_distance_across_A": 2.15, "interface_dipole_eV": -1.22, "alignment": "straddling (type I), with the lower conduction edge in BiGaO₃ and the higher valence edge in BiGaO₃"}, "standard_errors": {}, "definitions": {"valence_offset_eV": "The film's valence edge less the substrate's.", "conduction_offset_eV": "The film's conduction edge less the substrate's.", "work_of_separation_J_per_m2": "The energy to part the interface into two relaxed slabs, with the film still strained.", "shortest_distance_across_A": "The shortest distance between an atom of the substrate and one of the film.", "interface_dipole_eV": "How far joining raises the film's levels against the substrate's, from where a common vacuum level puts them."}, "search": ["the learned potential PET-MAD, with D3's dispersion, relaxed 32 placings, and has a work of separation of 0.55 J/m² for this one", "BiGaO₃ ends, before relaxing and in one cell of its face, in O, BiGa at 1.2 Å, O₂ at 2.0 Å, O₂ at 3.0 Å (the cut goes through a plane of O₂, and leaves it partly filled, with O)", "NaNO₃(10-11) is made neutral by a partly filled outer plane, and ends, before relaxing and in 2 cells of its face, in NaO₂, N₂O₂ at 1.1 Å, Na₂O₄ at 2.1 Å"], "other_endings": [], "bonding": "shortest distance across 2.15 Å (Na–O, the film's atom first); contacts within 1.17 times their covalent radii and 0.7 Å of both atoms' shortest: Na–O 3.6 per nm² at 2.15–2.34 Å", "structure": {"cell_A": [[5.143, 0.0, 0.0], [0.0, 10.827, 0.0], [0.0, 0.0, 53.76]], "symbols": "O Ga Bi O O O O Bi Ga O O Ga Bi O O O O Bi Ga O O Ga Bi O O O O Bi Ga O O Ga Bi O O O O Bi Ga O O Ga Bi O O O O Bi Ga O O Ga Bi O O O O Bi Ga O O Ga Bi O O O O Bi Ga O O Ga Bi O O O O Bi Ga O Na O O N O N O O O Na O Na O N O N O O O Na O Na O N O N O O O Na O Na O N O N O Na O Na O O O N O N O Na O Na O O O N O N O Na O Na O O O N O N O Na O O Na O O N O N O Na O O Na O O N O N O O Na O", "substrate_atoms": 80, "positions_from_the_learned_potential_A": [[3.4, 3.03, 7.32], [2.71, 2.04, 8.66], [4.87, 4.15, 8.33], [0.92, 2.18, 8.97], [3.63, 0.54, 9.24], [3.62, 3.26, 9.94], [0.88, 4.85, 10.44], [5.06, 1.34, 10.74], [2.45, 4.16, 11.09], [1.88, 2.68, 12.1], [3.31, 10.82, 12.16], [2.57, 1.35, 13.21], [0.0, 4.06, 13.48], [1.19, 0.51, 14.1], [3.96, 2.19, 14.1], [3.96, 4.9, 15.11], [1.19, 3.22, 15.11], [0.0, 1.35, 15.73], [2.57, 4.06, 15.99], [3.29, 2.71, 17.07], [1.85, 0.0, 17.07], [2.57, 1.35, 18.15], [0.0, 4.06, 18.42], [1.19, 2.19, 19.04], [3.96, 0.51, 19.04], [3.96, 3.22, 20.04], [1.19, 4.9, 20.04], [0.0, 1.35, 20.67], [2.57, 4.06, 20.93], [1.8, 2.7, 21.96], [3.27, 10.81, 22.01], [2.67, 1.45, 23.03], [0.09, 4.14, 23.37], [1.5, 0.53, 24.15], [4.27, 2.21, 23.56], [4.24, 4.86, 25.17], [1.52, 3.26, 24.85], [0.21, 1.52, 25.64], [2.45, 4.74, 25.51], [1.71, 0.46, 26.76], [3.4, 8.44, 7.32], [2.71, 7.45, 8.66], [4.87, 9.56, 8.33], [0.92, 7.59, 8.97], [3.63, 5.96, 9.24], [3.62, 8.67, 9.94], [0.88, 10.26, 10.44], [5.06, 6.75, 10.74], [2.45, 9.57, 11.09], [1.88, 8.09, 12.1], [3.31, 5.4, 12.16], [2.57, 6.77, 13.21], [0.0, 9.47, 13.48], [1.19, 5.93, 14.1], [3.96, 7.61, 14.1], [3.96, 10.31, 15.11], [1.19, 8.63, 15.11], [0.0, 6.77, 15.73], [2.57, 9.47, 15.99], [3.29, 8.12, 17.07], [1.85, 5.41, 17.07], [2.57, 6.77, 18.15], [0.0, 9.47, 18.42], [1.19, 7.61, 19.04], [3.96, 5.93, 19.04], [3.96, 8.63, 20.04], [1.19, 10.31, 20.04], [0.0, 6.77, 20.67], [2.57, 9.47, 20.93], [1.85, 8.09, 21.98], [3.25, 5.37, 22.07], [2.7, 6.87, 23.09], [0.06, 9.46, 23.39], [1.55, 5.99, 24.27], [4.26, 7.54, 23.77], [4.16, 10.35, 25.07], [1.43, 8.68, 24.93], [0.3, 6.9, 25.89], [2.42, 10.1, 25.58], [1.82, 5.73, 26.89], [4.68, 3.96, 46.35], [2.56, 2.96, 46.44], [0.61, 6.02, 46.14], [2.03, 2.35, 45.5], [0.78, 2.18, 45.5], [4.91, 6.7, 45.5], [3.74, 6.8, 45.91], [2.72, 1.91, 44.56], [0.12, 7.24, 44.42], [4.7, 0.55, 44.33], [3.94, 4.51, 44.22], [2.16, 6.09, 44.35], [1.47, 10.05, 44.34], [4.69, 4.27, 43.25], [0.79, 4.31, 43.38], [2.12, 9.76, 43.33], [3.38, 9.76, 43.36], [4.18, 3.99, 42.15], [1.54, 9.46, 42.25], [2.18, 2.72, 42.29], [0.26, 1.36, 42.24], [4.74, 8.17, 42.33], [2.86, 6.76, 42.25], [4.77, 1.13, 41.19], [3.52, 1.11, 41.22], [2.21, 6.54, 41.2], [0.96, 6.52, 41.23], [0.25, 0.93, 40.13], [2.82, 6.34, 40.13], [2.17, 10.33, 40.14], [1.53, 3.49, 40.15], [4.75, 4.91, 40.14], [4.1, 8.9, 40.15], [2.16, 3.28, 39.08], [3.42, 3.28, 39.08], [4.73, 8.69, 39.08], [0.85, 8.7, 39.08], [4.75, 1.65, 38.02], [1.53, 3.07, 38.01], [2.18, 7.06, 38.02], [4.1, 8.48, 38.01], [2.82, 0.22, 38.03], [0.25, 5.63, 38.03], [2.19, 0.01, 36.97], [0.93, 0.01, 36.96], [4.76, 5.42, 36.97], [3.5, 5.42, 36.96], [4.75, 9.2, 35.91], [2.82, 10.63, 35.9], [2.17, 3.79, 35.91], [0.25, 5.22, 35.9], [4.1, 2.36, 35.92], [1.53, 7.77, 35.92], [4.73, 2.15, 34.85], [0.85, 2.15, 34.85], [2.16, 7.56, 34.85], [3.42, 7.57, 34.85], [2.18, 0.52, 33.8], [4.1, 1.94, 33.78], [4.75, 5.93, 33.8], [1.53, 7.36, 33.78], [0.25, 9.91, 33.8], [2.82, 4.5, 33.8], [4.81, 9.73, 32.72], [3.56, 9.78, 32.65], [2.18, 4.34, 32.73], [0.93, 4.36, 32.75], [2.25, 8.09, 31.69], [0.34, 9.5, 31.69], [1.52, 1.47, 31.88], [4.67, 2.79, 31.71], [2.79, 4.16, 31.66], [4.21, 6.82, 31.54], [1.92, 1.2, 30.75], [3.15, 1.23, 30.47], [4.83, 6.65, 30.47], [0.94, 6.64, 30.48], [4.92, 9.87, 29.49], [2.7, 9.14, 29.49], [1.09, 0.93, 29.84], [2.26, 5.24, 29.14], [0.28, 3.86, 29.73], [4.22, 6.5, 29.39], [2.35, 8.9, 28.32], [1.17, 8.59, 28.07], [5.07, 3.52, 28.6], [3.85, 3.55, 28.27], [3.21, 9.0, 27.39], [2.53, 1.75, 28.27], [0.78, 3.15, 27.77]], "relaxed_positions_A": [[3.4, 3.03, 7.32], [2.71, 2.04, 8.66], [4.87, 4.15, 8.33], [0.92, 2.18, 8.97], [3.63, 0.54, 9.24], [3.62, 3.26, 9.94], [0.88, 4.85, 10.44], [5.06, 1.34, 10.74], [2.45, 4.16, 11.09], [1.88, 2.68, 12.1], [3.31, 10.82, 12.16], [2.57, 1.35, 13.21], [0.0, 4.06, 13.48], [1.19, 0.51, 14.1], [3.96, 2.19, 14.1], [3.96, 4.9, 15.11], [1.19, 3.22, 15.11], [0.0, 1.35, 15.73], [2.57, 4.06, 15.99], [3.29, 2.71, 17.07], [1.85, 0.0, 17.07], [2.57, 1.35, 18.15], [0.0, 4.06, 18.42], [1.19, 2.19, 19.04], [3.96, 0.51, 19.04], [3.96, 3.22, 20.04], [1.19, 4.9, 20.04], [0.0, 1.35, 20.67], [2.57, 4.06, 20.93], [1.81, 2.7, 21.96], [3.27, 10.8, 22.03], [2.67, 1.45, 23.03], [0.07, 4.14, 23.37], [1.5, 0.53, 24.15], [4.26, 2.21, 23.59], [4.23, 4.87, 25.17], [1.52, 3.26, 24.86], [0.21, 1.52, 25.64], [2.44, 4.75, 25.5], [1.69, 0.43, 26.77], [3.4, 8.44, 7.32], [2.71, 7.45, 8.66], [4.87, 9.56, 8.33], [0.92, 7.59, 8.97], [3.63, 5.96, 9.24], [3.62, 8.67, 9.94], [0.88, 10.26, 10.44], [5.06, 6.75, 10.74], [2.45, 9.57, 11.09], [1.88, 8.09, 12.1], [3.31, 5.4, 12.16], [2.57, 6.77, 13.21], [0.0, 9.47, 13.48], [1.19, 5.93, 14.1], [3.96, 7.61, 14.1], [3.96, 10.31, 15.11], [1.19, 8.63, 15.11], [0.0, 6.77, 15.73], [2.57, 9.47, 15.99], [3.29, 8.12, 17.07], [1.85, 5.41, 17.07], [2.57, 6.77, 18.15], [0.0, 9.47, 18.42], [1.19, 7.61, 19.04], [3.96, 5.93, 19.04], [3.96, 8.63, 20.04], [1.19, 10.31, 20.04], [0.0, 6.77, 20.67], [2.57, 9.47, 20.93], [1.85, 8.09, 21.99], [3.25, 5.36, 22.09], [2.69, 6.86, 23.08], [0.04, 9.46, 23.39], [1.54, 5.99, 24.27], [4.24, 7.55, 23.77], [4.16, 10.35, 25.07], [1.43, 8.67, 24.92], [0.3, 6.9, 25.88], [2.41, 10.11, 25.56], [1.81, 5.74, 26.89], [4.69, 3.97, 46.33], [2.57, 2.98, 46.42], [0.62, 6.03, 46.12], [2.04, 2.36, 45.48], [0.78, 2.19, 45.48], [4.91, 6.71, 45.48], [3.75, 6.81, 45.89], [2.72, 1.92, 44.54], [0.12, 7.25, 44.4], [4.7, 0.56, 44.31], [3.95, 4.52, 44.2], [2.17, 6.1, 44.33], [1.48, 10.06, 44.32], [4.7, 4.28, 43.23], [0.8, 4.32, 43.36], [2.13, 9.77, 43.31], [3.38, 9.77, 43.34], [4.19, 4.0, 42.13], [1.55, 9.47, 42.23], [2.19, 2.73, 42.27], [0.26, 1.37, 42.22], [4.75, 8.18, 42.31], [2.87, 6.77, 42.23], [4.78, 1.14, 41.17], [3.52, 1.12, 41.2], [2.22, 6.55, 41.18], [0.97, 6.53, 41.21], [0.25, 0.94, 40.11], [2.82, 6.35, 40.11], [2.18, 10.34, 40.12], [1.54, 3.5, 40.13], [4.75, 4.92, 40.12], [4.11, 8.91, 40.13], [2.17, 3.29, 39.06], [3.43, 3.29, 39.06], [4.74, 8.7, 39.06], [0.86, 8.71, 39.06], [4.75, 1.66, 38.0], [1.54, 3.08, 37.99], [2.18, 7.07, 38.0], [4.11, 8.49, 37.99], [2.82, 0.23, 38.01], [0.25, 5.64, 38.01], [2.19, 0.02, 36.95], [0.93, 0.02, 36.94], [4.76, 5.44, 36.95], [3.5, 5.43, 36.94], [4.75, 9.21, 35.89], [2.82, 10.64, 35.88], [2.18, 3.8, 35.89], [0.25, 5.23, 35.88], [4.11, 2.37, 35.9], [1.54, 7.78, 35.9], [4.74, 2.16, 34.83], [0.86, 2.16, 34.83], [2.17, 7.57, 34.83], [3.43, 7.58, 34.83], [2.18, 0.53, 33.78], [4.11, 1.95, 33.76], [4.75, 5.94, 33.78], [1.54, 7.37, 33.76], [0.25, 9.92, 33.78], [2.82, 4.51, 33.78], [4.81, 9.75, 32.69], [3.57, 9.8, 32.63], [2.18, 4.35, 32.72], [0.93, 4.36, 32.74], [2.26, 8.11, 31.67], [0.34, 9.51, 31.66], [1.51, 1.48, 31.87], [4.66, 2.8, 31.68], [2.78, 4.16, 31.64], [4.21, 6.83, 31.59], [1.91, 1.23, 30.72], [3.14, 1.27, 30.45], [4.83, 6.66, 30.51], [0.94, 6.62, 30.52], [4.92, 9.87, 29.44], [2.68, 9.17, 29.51], [1.09, 0.97, 29.81], [2.27, 5.26, 29.13], [0.29, 3.9, 29.73], [4.21, 6.54, 29.43], [2.35, 8.9, 28.33], [1.18, 8.56, 28.07], [5.08, 3.54, 28.59], [3.87, 3.58, 28.25], [3.21, 9.01, 27.42], [2.57, 1.75, 28.22], [0.79, 3.13, 27.78]], "largest_force_eV_per_A": 0.217}, "notes_on_the_results": {"warnings": ["BiGaO₃'s bare levels, and so the dipole, are those of its partly filled plane, and may be far from a real surface's. So may the line-up, where the crystals hardly bond.", "NaNO₃'s bare levels, and so the dipole, are those of its partly filled plane, and may be far from a real surface's. So may the line-up, where the crystals hardly bond.", "Alone, the slab of NaNO₃ has rearranged, moving an atom of O by 2.0 Å. Its bare levels are that slab's, and the work is measured against it."]}, "run_times": ["structure search with the learned potential PET-MAD and D3 (170 atoms): 627 s on 16 vCPUs (AMD EPYC).", "r²SCAN+rVV10 potentials and edges of a bulk crystal in our DFT code, 2 runs (10 to 20 atoms): 6 to 7 s each on 16 vCPUs (AMD EPYC).", "HSE06 band edges of a bulk crystal in our DFT code (20 atoms): 26 s on 60 vCPUs (AMD EPYC).", "HSE06 band edges of a bulk crystal in our DFT code (10 atoms): 7 s on 16 vCPUs (AMD EPYC).", "r²SCAN+rVV10 relaxation of a slab in our DFT code, 3 runs (80 to 170 atoms): 69 to 416 s each on 16 vCPUs (AMD EPYC, Intel Xeon).", "r²SCAN+rVV10 single point of a slab in our DFT code, 3 runs (80 to 170 atoms): 27 to 236 s each on 16 vCPUs (Intel Xeon)."]}